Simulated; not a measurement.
{"material": "amorphous Si₆₃La₃₂Ti₅ oxynitride with 35% N", "family": "silicate, aluminate and oxynitride glasses", "design": {"Al": 0, "Mg": 0, "Sr": 0, "La": 32, "Y": 0, "Sc": 0, "Ta": 0, "Ti": 5, "nitrogen": 35}, "nominal_atomic_percent": {"Si": 24.55, "La": 12.47, "Ti": 1.95, "O": 39.67, "N": 21.36}, "method": "One small cell of this glass, which a learned potential quenched from the melt. r²SCAN in the DFT code relaxed the atoms without spin, in a cell whose volume the potential had set, and HSE06 was run on the result. A gap lies between a cell's highest filled and lowest empty levels at Γ, so tail and defect states count. The formation energy is from the elements' crystals and O₂ and N₂ molecules, with no correction. The quench is many orders of magnitude faster than any real melt's, and the glass has no hydrogen or pores, so a deposited film may be denser or lighter. This composition may crystallise, unmix or lose nitrogen when it is really melted.", "check_against_measurements": "None of these values has been checked against measurements.", "atoms_in_the_cell": {"La": 10, "N": 16, "O": 31, "Si": 19, "Ti": 1}, "shows_crystalline_order": false, "formation_energy_ev_per_atom": -2.52, "r2scan_gap_ev": 2.716, "hse06_gap_ev": 3.821, "relaxation": {"converged": true, "steps": 7, "energy_change_ev": -0.128, "largest_force_left_ev_per_angstrom": 0.054}, "structure_from_the_learned_potential": {"cubic_cell_side_angstrom": 10.221, "positions_angstrom": {"La": [[8.412, 10.123, 0.881], [0.497, 9.639, 7.824], [10.119, 7.921, 3.865], [8.596, 3.155, 6.745], [3.213, 3.545, 1.398], [7.632, 6.568, 9.895], [2.053, 5.337, 4.955], [4.621, 0.306, 2.831], [1.342, 1.044, 4.379], [6.111, 6.276, 5.793]], "N": [[6.754, 0.314, 9.311], [7.544, 4.012, 4.237], [5.427, 7.986, 4.026], [0.607, 7.082, 1.716], [2.583, 7.243, 3.575], [8.789, 4.968, 1.756], [5.399, 5.187, 10.015], [10.113, 1.862, 7.901], [3.008, 5.808, 8.6], [0.933, 0.536, 10.078], [3.524, 7.208, 6.099], [9.988, 5.683, 9.635], [6.055, 3.617, 7.58], [5.169, 2.908, 2.898], [2.654, 8.891, 1.191], [2.626, 8.673, 8.478]], "O": [[4.637, 1.26, 7.789], [6.835, 1.307, 4.11], [3.286, 3.47, 7.183], [7.73, 6.706, 3.868], [8.764, 5.553, 7.255], [3.322, 9.68, 4.543], [2.454, 1.244, 2.08], [8.068, 9.24, 4.001], [7.678, 2.441, 1.911], [1.226, 4.466, 1.624], [9.946, 5.454, 4.264], [0.937, 7.006, 7.281], [0.586, 9.432, 5.486], [2.713, 3.227, 3.993], [6.546, 7.707, 7.709], [5.21, 2.535, 9.982], [9.702, 2.615, 0.387], [7.789, 7.799, 1.683], [4.653, 7.774, 9.891], [4.495, 4.876, 4.808], [4.177, 0.187, 10.138], [8.741, 8.792, 8.958], [3.259, 6.211, 1.11], [6.46, 9.634, 2.138], [4.717, 2.291, 5.46], [1.889, 3.181, 9.411], [7.683, 0.089, 6.402], [0.958, 4.55, 7.343], [7.596, 3.808, 9.782], [9.275, 1.467, 4.84], [0.375, 9.999, 2.453]], "Si": [[6.01, 3.825, 9.278], [4.746, 2.696, 7.027], [8.492, 5.216, 3.513], [2.265, 7.336, 1.9], [1.567, 0.053, 1.325], [3.749, 8.065, 4.576], [3.478, 8.944, 9.884], [2.66, 7.264, 7.564], [8.468, 3.502, 0.93], [8.014, 0.447, 4.848], [0.178, 5.582, 1.077], [0.528, 2.063, 9.436], [6.89, 8.241, 3.076], [4.335, 3.366, 4.289], [10.197, 5.792, 7.99], [2.326, 4.249, 8.224], [5.261, 1.031, 9.278], [6.833, 2.786, 3.325], [4.114, 6.22, 9.902]], "Ti": [[7.272, 9.348, 7.975]]}}, "structure_relaxed_by_dft": {"cubic_cell_side_angstrom": 10.221, "positions_angstrom": {"La": [[8.404, 10.118, 0.857], [0.519, 9.652, 7.822], [10.099, 7.927, 3.838], [8.56, 3.13, 6.775], [3.167, 3.497, 1.39], [7.64, 6.579, 9.85], [2.058, 5.358, 4.952], [4.658, 0.321, 2.916], [1.343, 1.017, 4.399], [6.098, 6.294, 5.782]], "N": [[6.757, 0.284, 9.28], [7.549, 4.032, 4.237], [5.421, 8.033, 4.024], [0.626, 7.067, 1.713], [2.573, 7.264, 3.582], [8.806, 4.977, 1.761], [5.409, 5.173, 10.011], [10.092, 1.855, 7.918], [3.005, 5.802, 8.608], [0.957, 0.546, 10.086], [3.528, 7.219, 6.102], [9.996, 5.708, 9.628], [6.038, 3.579, 7.589], [5.169, 2.943, 2.923], [2.659, 8.877, 1.196], [2.639, 8.674, 8.477]], "O": [[4.612, 1.231, 7.792], [6.834, 1.333, 4.117], [3.264, 3.444, 7.203], [7.738, 6.723, 3.86], [8.762, 5.587, 7.273], [3.294, 9.688, 4.563], [2.477, 1.232, 2.096], [8.064, 9.278, 3.95], [7.651, 2.468, 1.896], [1.22, 4.444, 1.603], [9.952, 5.46, 4.257], [0.948, 7.013, 7.271], [0.567, 9.441, 5.481], [2.713, 3.25, 3.988], [6.577, 7.73, 7.714], [5.227, 2.502, 9.99], [9.694, 2.615, 0.392], [7.777, 7.798, 1.649], [4.649, 7.744, 9.899], [4.483, 4.866, 4.878], [4.187, 0.17, 10.137], [8.746, 8.787, 8.974], [3.256, 6.171, 1.123], [6.434, 9.625, 2.099], [4.694, 2.276, 5.466], [1.877, 3.186, 9.417], [7.718, 0.101, 6.373], [0.96, 4.553, 7.332], [7.599, 3.806, 9.767], [9.278, 1.491, 4.811], [0.402, 9.987, 2.457]], "Si": [[6.007, 3.801, 9.282], [4.719, 2.671, 7.037], [8.501, 5.224, 3.514], [2.278, 7.321, 1.904], [1.593, 0.049, 1.335], [3.726, 8.082, 4.59], [3.485, 8.927, 9.893], [2.663, 7.259, 7.572], [8.466, 3.516, 0.924], [8.035, 0.46, 4.819], [0.18, 5.585, 1.074], [0.526, 2.058, 9.442], [6.885, 8.249, 3.053], [4.327, 3.374, 4.31], [10.206, 5.802, 7.979], [2.309, 4.249, 8.229], [5.263, 1.005, 9.27], [6.828, 2.814, 3.326], [4.114, 6.198, 9.922]], "Ti": [[7.323, 9.346, 7.944]]}}, "run_times": ["a learned potential's quench at 7 K/ps in LAMMPS, 4 melts to a run, 4 runs (400 to 403 atoms): 2,742 to 4,805 s each on 4 vCPUs (AMD EPYC, Intel Xeon).", "a learned potential's quench of 6 small cells in LAMMPS (82 atoms): 242 s on 4 vCPUs (AMD EPYC).", "r²SCAN relaxation, 6 runs (77 to 82 atoms): 47 to 117 s each on 16 vCPUs (Intel Xeon).", "r²SCAN single point, 6 runs (77 to 82 atoms): 10 to 16 s each on 16 vCPUs (Intel Xeon).", "HSE06 single point, 6 runs (77 to 82 atoms): 21 to 40 s each on 16 vCPUs (Intel Xeon)."]}